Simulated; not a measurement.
{"material": "P-6m2 NbN(10-10) on Fm-3m K₂SiF₆(111)", "family": "metals on semiconductors and insulators", "design": {"substrate": "K2SiF6", "film": "NbN P-6m2", "fit": 1}, "method": "One abrupt interface between two stoichiometric slabs in vacuum, at 0 K, with the film strained to the substrate. Indices are on the axes of each space group's standard setting. Each crystal was relaxed beforehand in r²SCAN+rVV10 in VASP. The learned potential PET-MAD ranked its faces and endings, and with D3 chose the arrangement, and but for magnetic metals and some other magnets set the film's thinning and inner displacements and each slab's far face, which DFT holds as they are. r²SCAN+rVV10 in our DFT code (PAW, 480 eV, dipole correction) relaxed up to 6 Å on each side of the interface, and the same atoms of each slab alone, for up to three pairs of endings. The values are those of the pair with the highest work of separation less the cost of its two cuts, which is the potential's less what the bare slabs gain in DFT. Band edges are those of the unstrained bulk crystals in HSE06, plus any spin–orbit shift from r²SCAN in VASP, lined up by the atoms' potentials in each slab's middle, and followed to the interface along any field there.", "check_against_measurements": {"summary": "The barriers were compared with published measurements on 249 pairs, whatever face was measured and with a pair's two barriers related by its measured gap, and were 0.45 eV off for electrons and 0.53 for holes (root mean square), with the largest misses on wide gaps. Their differences between two substrates under one metal beat predicting none, though for electrons only narrowly without the gaps of over 5 eV, but those between two metals on one substrate didn't: they were 0.44 eV off against 0.38, though 70% of those measured at 0.2 eV or more had the right sign. The works were compared with those of 62 pairs, mostly from liquid drops on ceramics or glass and then raised by 28% (the median by which the solid metals' calculated surface energies exceed their liquids' measured surface tensions), and were 0.76 J/m² too high on average, most of all on nitrides, SiC and diamond, and their differences were worse than predicting none (1.04 against 0.54 J/m²). The dipole is unchecked. Where two metals' barriers were calculated to differ by 0.65 eV or more, the measured difference was typically a third of that, so a ranking of metals is the calculation's, and may not hold in real contacts. The 25 electron barriers that were calculated at 0.6 eV or less, with 1.5 eV or more for holes, were 0.5 eV too low on average. About a fifth of the library was added after this comparison: most of its magnets, ordered alloys and semimetals, every crystal of over 24 atoms, and those with Pr, Nd or a noble gas. Eleven electron barriers with those metals, seven of them Cr's, were then 0.77 eV off, or 0.43 without Cr on BN, which was 2.2 eV too low. Three more were stopped unfinished.", "properties": {"electron barrier": {"bar": "missed, with an error in a change of substrate of 0.63 eV, against a bar of 0.40 and 1.31 for predicting no change", "least_change_taken_as_resolved": "0.65 eV"}, "hole barrier": {"bar": "missed, with an error in a change of substrate of 0.80 eV, against a bar of 0.40 and 1.71 for predicting no change", "least_change_taken_as_resolved": "0.8 eV"}}, "failed": {"a barrier's change between two metals on one substrate": "an error of 0.44 eV, against a bar of 0.40 and 0.38 for predicting no change", "work of separation": "an error in a change of 1.04 J/m², against a bar of 0.45 and 0.54 for predicting no change"}}, "warnings": ["Nothing tests how far the two crystals would react in time, or whether this interface could be grown. Other faces, endings or oxygen contents can give very different values."], "caution": "Some of these results are doubtful; see the notes after them.", "substrate": {"formula": "K2SiF6", "space_group": "Fm-3m", "lattice_lengths_A": [7.905, 7.905, 7.905], "face": "(111)", "cells_in_the_ending": 1, "outer_planes_before_relaxing": "KF₃, Si at 1.1 Å, KF₃ at 2.2 Å", "on_the_relaxed_bare_face": "each element's outermost atom lies at a depth of 0.0 Å for K, 0.1 Å for F and 1.1 Å for Si", "hse06_gap_eV": 10.2, "r2scan_rvv10_gap_without_spin_orbit_coupling_eV": 8.76, "spin_orbit_coupling_included": false, "bare_ionisation_energy_eV": 9.52, "bare_electron_affinity_eV": -0.68}, "film": {"formula": "NbN", "space_group": "P-6m2", "lattice_lengths_A": [2.948, 2.948, 2.873], "face": "(10-10)", "cells_in_the_ending": 1, "outer_planes_before_relaxing": "N, Nb at 0.9 Å, N at 2.6 Å", "on_the_relaxed_bare_face": "each element's outermost atom lies at a depth of 0.0 Å for N and 0.6 Å for Nb", "note": "The lattice lengths are the unstrained crystal's, and the bare levels the strained film's.", "bare_work_function_eV": 5.58}, "fit": "10 cells of NbN(10-10) on 3 of K₂SiF₆(111), with [0001] along [10-1], in 81.2 Å² and 208 atoms; the film is strained by −1.5% and −2.7% in the plane and +1.2% along its normal", "values": {"electron_barrier_eV": 5.73, "hole_barrier_eV": 4.47, "work_of_separation_J_per_m2": 0.31, "shortest_distance_across_A": 2.91, "interface_dipole_eV": 0.53}, "standard_errors": {}, "definitions": {"electron_barrier_eV": "The substrate's conduction edge less the Fermi level.", "hole_barrier_eV": "The Fermi level less the substrate's valence edge.", "work_of_separation_J_per_m2": "The energy to part the interface into two relaxed slabs, with the film still strained.", "shortest_distance_across_A": "The shortest distance between an atom of the substrate and one of the film.", "interface_dipole_eV": "How far joining raises the film's levels against the substrate's, from where a common vacuum level puts them."}, "search": ["the learned potential PET-MAD, with D3's dispersion, relaxed 32 placings, and has a work of separation of 0.38 J/m² for this one", "K₂SiF₆ ends, before relaxing and in one cell of its face, in KF₃, Si at 1.1 Å, KF₃ at 2.2 Å", "NbN ends, before relaxing and in one cell of its face, in N, Nb at 0.9 Å, N at 2.6 Å"], "other_endings": [], "bonding": "shortest distance across 2.91 Å (N–K, the film's atom first); contacts within 1.17 times their covalent radii and 0.7 Å of both atoms' shortest: N–K 3.7 per nm² at 2.91–3.07 Å, Nb–K 2.5 per nm² at 3.71–3.72 Å", "structure": {"cell_A": [[5.589, 0.0, 0.0], [-2.795, 14.522, 0.0], [0.0, 0.0, 43.2]], "symbols": "K F F F Si F F F K K F F F Si F F F K K F F F Si F F F K K F F F Si F F F K K F F F Si F F F K K F F F Si F F F K K F F F Si F F F K K F F F Si F F F K K F F F Si F F F K K F F F Si F F F K K F F F Si F F F K K F F F Si F F F K Nb N Nb N Nb N Nb N Nb N Nb N Nb N Nb N Nb N Nb N Nb N Nb N Nb N Nb N Nb N Nb N Nb N Nb N Nb N Nb N Nb N Nb N Nb N Nb N Nb N Nb N Nb N Nb N Nb N Nb N Nb N Nb N Nb N Nb N Nb N Nb N Nb N Nb N Nb N Nb N Nb N Nb N Nb N Nb N Nb N Nb N Nb N Nb N Nb N Nb N", "substrate_atoms": 108, "positions_from_the_learned_potential_A": [[-0.0, 3.22, 6.75], [4.38, 0.69, 6.86], [2.79, 3.44, 6.85], [1.2, 0.69, 6.85], [2.79, 4.84, 7.81], [3.99, 4.15, 8.8], [-0.0, 1.38, 8.8], [1.59, 4.15, 8.8], [2.79, 1.61, 9.02], [2.79, 4.84, 11.31], [1.59, 2.31, 11.47], [2.79, 0.23, 11.47], [4.0, 2.31, 11.47], [2.79, 1.61, 12.45], [4.0, 0.92, 13.43], [2.79, 3.0, 13.43], [1.59, 0.92, 13.43], [-0.0, 3.23, 13.59], [2.79, 1.61, 15.88], [4.39, 3.92, 16.04], [-0.0, 1.84, 16.04], [1.2, 3.92, 16.04], [-0.0, 3.23, 17.02], [1.2, 2.53, 18.0], [-0.0, 4.61, 18.0], [4.39, 2.53, 18.0], [2.79, 4.84, 18.16], [0.0, 3.25, 20.45], [4.4, 0.69, 20.57], [2.79, 3.48, 20.65], [1.2, 0.69, 20.58], [0.0, 0.02, 21.59], [3.99, 4.12, 22.62], [0.0, 1.43, 22.5], [1.58, 4.13, 22.62], [2.8, 1.6, 22.58], [2.79, 8.06, 6.75], [1.58, 5.53, 6.86], [-0.01, 8.28, 6.85], [4.0, 5.53, 6.85], [-0.0, 9.68, 7.81], [1.19, 8.99, 8.8], [2.79, 6.22, 8.8], [-1.2, 8.99, 8.8], [-0.0, 6.45, 9.02], [-0.0, 9.68, 11.31], [-1.2, 7.15, 11.47], [0.0, 5.07, 11.47], [1.2, 7.15, 11.47], [0.0, 6.45, 12.45], [1.2, 5.76, 13.43], [-0.0, 7.84, 13.43], [4.39, 5.76, 13.43], [2.79, 8.07, 13.59], [0.0, 6.45, 15.88], [1.59, 8.76, 16.04], [2.79, 6.68, 16.04], [-1.59, 8.76, 16.04], [2.79, 8.07, 17.02], [4.0, 7.37, 18.0], [2.79, 9.45, 18.0], [1.59, 7.37, 18.0], [-0.0, 9.68, 18.16], [2.8, 8.07, 20.5], [1.6, 5.55, 20.69], [0.0, 8.28, 20.81], [3.99, 5.54, 20.69], [2.79, 4.84, 21.68], [1.2, 9.1, 22.73], [2.79, 6.22, 22.64], [-1.21, 9.1, 22.71], [-0.0, 6.44, 22.71], [-0.0, 12.9, 6.75], [-1.21, 10.37, 6.86], [2.79, 13.12, 6.85], [1.2, 10.37, 6.85], [2.79, 14.52, 7.81], [-1.6, 13.83, 8.8], [-0.0, 11.06, 8.8], [1.59, 13.83, 8.8], [2.79, 11.29, 9.02], [5.59, -0.0, 11.31], [1.59, 11.99, 11.47], [2.79, 9.91, 11.47], [-1.59, 11.99, 11.47], [2.79, 11.29, 12.45], [-1.59, 10.6, 13.43], [2.79, 12.68, 13.43], [1.59, 10.6, 13.43], [-0.0, 12.91, 13.59], [2.79, 11.29, 15.88], [-1.2, 13.6, 16.04], [-0.0, 11.52, 16.04], [1.2, 13.6, 16.04], [-0.0, 12.91, 17.02], [1.2, 12.21, 18.0], [-0.0, 14.3, 18.0], [-1.2, 12.21, 18.0], [5.59, -0.0, 18.16], [0.0, 12.92, 20.43], [-1.19, 10.33, 20.65], [2.8, 13.14, 20.62], [1.2, 10.33, 20.67], [-0.0, 9.72, 21.71], [-1.59, 13.87, 22.56], [-0.0, 11.19, 22.53], [1.59, 13.87, 22.55], [2.79, 11.36, 22.62], [4.17, 6.3, 36.45], [2.77, 7.76, 35.56], [-1.42, 7.76, 33.87], [2.77, 9.21, 33.0], [4.17, 6.31, 31.28], [2.77, 7.76, 30.42], [-1.42, 7.76, 28.7], [2.77, 9.21, 27.82], [-1.42, 9.2, 26.05], [2.77, 7.75, 25.45], [4.17, 3.4, 36.45], [2.77, 4.85, 35.56], [4.17, 4.85, 33.87], [2.77, 6.31, 33.0], [4.17, 3.4, 31.28], [2.77, 4.85, 30.42], [4.17, 4.85, 28.7], [2.77, 6.31, 27.84], [4.16, 6.3, 26.09], [2.77, 4.85, 25.48], [4.17, 0.5, 36.45], [2.77, 1.95, 35.56], [4.17, 1.95, 33.87], [2.77, 3.4, 33.0], [4.17, 0.5, 31.28], [2.77, 1.95, 30.42], [4.17, 1.95, 28.7], [2.77, 3.4, 27.83], [4.17, 3.41, 26.06], [2.77, 1.94, 25.43], [1.38, 12.11, 36.45], [-0.02, 13.56, 35.56], [1.37, 13.57, 33.87], [2.77, 0.5, 33.0], [1.38, 12.11, 31.28], [-0.02, 13.57, 30.42], [1.38, 13.56, 28.7], [2.77, 0.5, 27.83], [4.17, 0.49, 26.07], [-0.02, 13.56, 25.46], [1.38, 9.21, 36.45], [-0.02, 10.66, 35.56], [1.37, 10.66, 33.87], [-0.02, 12.11, 33.0], [1.38, 9.21, 31.28], [-0.02, 10.66, 30.42], [1.38, 10.66, 28.7], [-0.02, 12.11, 27.84], [1.37, 12.12, 26.08], [-0.02, 10.66, 25.46], [1.38, 6.3, 36.45], [-0.02, 7.76, 35.56], [1.37, 7.76, 33.87], [-0.02, 9.21, 33.0], [1.38, 6.31, 31.28], [-0.02, 7.76, 30.42], [1.38, 7.76, 28.7], [-0.02, 9.21, 27.82], [1.37, 9.2, 26.05], [-0.02, 7.74, 25.44], [1.38, 3.4, 36.45], [-0.02, 4.85, 35.56], [1.37, 4.85, 33.87], [-0.02, 6.31, 33.0], [1.38, 3.4, 31.28], [-0.02, 4.85, 30.42], [1.38, 4.85, 28.7], [-0.02, 6.3, 27.84], [1.38, 6.3, 26.09], [-0.02, 4.86, 25.44], [1.38, 0.5, 36.45], [-0.02, 1.95, 35.56], [1.37, 1.95, 33.87], [-0.02, 3.4, 33.0], [1.38, 0.5, 31.28], [-0.02, 1.95, 30.42], [1.38, 1.95, 28.7], [-0.02, 3.4, 27.83], [1.37, 3.41, 26.06], [-0.02, 1.94, 25.45], [-1.42, 12.11, 36.45], [2.77, 13.56, 35.56], [-1.42, 13.57, 33.87], [-0.02, 0.5, 33.0], [-1.42, 12.11, 31.28], [2.77, 13.57, 30.42], [-1.42, 13.56, 28.7], [-0.02, 0.49, 27.83], [1.37, 0.49, 26.07], [2.77, 13.56, 25.46], [-1.42, 9.21, 36.45], [2.77, 10.66, 35.56], [-1.42, 10.66, 33.87], [2.77, 12.11, 33.0], [-1.42, 9.21, 31.28], [2.77, 10.66, 30.42], [-1.42, 10.66, 28.7], [2.77, 12.11, 27.83], [-1.41, 12.12, 26.08], [2.77, 10.67, 25.43]], "relaxed_positions_A": [[-0.0, 3.22, 6.75], [4.38, 0.69, 6.86], [2.79, 3.44, 6.85], [1.2, 0.69, 6.85], [2.79, 4.84, 7.81], [3.99, 4.15, 8.8], [-0.0, 1.38, 8.8], [1.59, 4.15, 8.8], [2.79, 1.61, 9.02], [2.79, 4.84, 11.31], [1.59, 2.31, 11.47], [2.79, 0.23, 11.47], [4.0, 2.31, 11.47], [2.79, 1.61, 12.45], [4.0, 0.92, 13.43], [2.79, 3.0, 13.43], [1.59, 0.92, 13.43], [0.0, 3.23, 13.59], [2.79, 1.61, 15.88], [4.39, 3.92, 16.04], [0.0, 1.84, 16.04], [1.2, 3.92, 16.04], [0.0, 3.23, 17.02], [1.2, 2.53, 18.0], [0.0, 4.61, 18.0], [4.39, 2.53, 18.0], [2.79, 4.84, 18.16], [-0.0, 3.25, 20.44], [4.4, 0.69, 20.55], [2.79, 3.48, 20.63], [1.2, 0.69, 20.56], [0.0, 0.02, 21.57], [4.0, 4.12, 22.6], [0.0, 1.43, 22.49], [1.58, 4.13, 22.59], [2.8, 1.61, 22.54], [2.79, 8.06, 6.75], [1.58, 5.53, 6.86], [-0.01, 8.28, 6.85], [4.0, 5.53, 6.85], [-0.0, 9.68, 7.81], [1.19, 8.99, 8.8], [2.79, 6.22, 8.8], [-1.2, 8.99, 8.8], [-0.0, 6.45, 9.02], [0.0, 9.68, 11.31], [-1.2, 7.15, 11.47], [0.0, 5.07, 11.47], [1.2, 7.15, 11.47], [0.0, 6.45, 12.45], [1.2, 5.76, 13.43], [0.0, 7.84, 13.43], [4.39, 5.76, 13.43], [2.79, 8.07, 13.59], [0.0, 6.45, 15.88], [1.59, 8.76, 16.04], [2.79, 6.68, 16.04], [-1.59, 8.76, 16.04], [2.79, 8.07, 17.02], [4.0, 7.37, 18.0], [2.79, 9.45, 18.0], [1.59, 7.37, 18.0], [0.0, 9.68, 18.16], [2.79, 8.07, 20.48], [1.6, 5.54, 20.66], [0.0, 8.28, 20.77], [3.99, 5.54, 20.67], [2.79, 4.84, 21.66], [1.2, 9.09, 22.69], [2.79, 6.22, 22.62], [-1.21, 9.09, 22.69], [-0.0, 6.44, 22.66], [-0.0, 12.9, 6.75], [-1.21, 10.37, 6.86], [2.79, 13.12, 6.85], [1.2, 10.37, 6.85], [2.79, 14.52, 7.81], [-1.6, 13.83, 8.8], [-0.0, 11.06, 8.8], [1.59, 13.83, 8.8], [2.79, 11.29, 9.02], [5.59, 0.0, 11.31], [1.59, 11.99, 11.47], [2.79, 9.91, 11.47], [-1.59, 11.99, 11.47], [2.79, 11.29, 12.45], [-1.59, 10.6, 13.43], [2.79, 12.68, 13.43], [1.59, 10.6, 13.43], [0.0, 12.91, 13.59], [2.79, 11.29, 15.88], [-1.2, 13.6, 16.04], [0.0, 11.52, 16.04], [1.2, 13.6, 16.04], [0.0, 12.91, 17.02], [1.2, 12.21, 18.0], [0.0, 14.3, 18.0], [-1.2, 12.21, 18.0], [5.59, 0.0, 18.16], [0.0, 12.92, 20.42], [-1.2, 10.34, 20.64], [2.8, 13.14, 20.6], [1.2, 10.33, 20.64], [-0.0, 9.72, 21.69], [-1.59, 13.87, 22.53], [-0.0, 11.18, 22.52], [1.58, 13.87, 22.53], [2.79, 11.35, 22.58], [4.17, 6.3, 36.48], [2.77, 7.75, 35.59], [-1.42, 7.75, 33.9], [2.77, 9.21, 33.03], [4.17, 6.3, 31.31], [2.77, 7.76, 30.44], [-1.42, 7.76, 28.71], [2.77, 9.21, 27.83], [-1.42, 9.21, 26.06], [2.77, 7.75, 25.47], [4.17, 3.4, 36.48], [2.77, 4.85, 35.59], [4.17, 4.85, 33.9], [2.77, 6.3, 33.03], [4.17, 3.4, 31.31], [2.77, 4.85, 30.44], [4.17, 4.85, 28.72], [2.77, 6.3, 27.86], [4.17, 6.3, 26.1], [2.77, 4.86, 25.48], [4.17, 0.49, 36.48], [2.77, 1.94, 35.59], [4.17, 1.95, 33.9], [2.77, 3.4, 33.03], [4.17, 0.49, 31.31], [2.77, 1.95, 30.44], [4.17, 1.95, 28.71], [2.77, 3.4, 27.84], [4.17, 3.4, 26.07], [2.77, 1.94, 25.44], [1.38, 12.11, 36.48], [-0.02, 13.56, 35.59], [1.37, 13.56, 33.9], [2.77, 0.49, 33.03], [1.38, 12.11, 31.31], [-0.02, 13.56, 30.44], [1.38, 13.56, 28.72], [2.77, 0.5, 27.85], [4.17, 0.49, 26.09], [-0.02, 13.56, 25.47], [1.38, 9.21, 36.48], [-0.02, 10.66, 35.59], [1.37, 10.66, 33.9], [-0.02, 12.11, 33.03], [1.38, 9.21, 31.31], [-0.02, 10.66, 30.44], [1.38, 10.66, 28.71], [-0.02, 12.11, 27.85], [1.37, 12.11, 26.09], [-0.02, 10.67, 25.47], [1.38, 6.3, 36.48], [-0.02, 7.75, 35.59], [1.37, 7.75, 33.9], [-0.02, 9.21, 33.03], [1.38, 6.3, 31.31], [-0.02, 7.76, 30.44], [1.38, 7.76, 28.71], [-0.02, 9.21, 27.84], [1.37, 9.21, 26.06], [-0.02, 7.74, 25.45], [1.38, 3.4, 36.48], [-0.02, 4.85, 35.59], [1.37, 4.85, 33.9], [-0.02, 6.3, 33.03], [1.38, 3.4, 31.31], [-0.02, 4.85, 30.44], [1.38, 4.85, 28.72], [-0.02, 6.3, 27.85], [1.38, 6.3, 26.1], [-0.02, 4.86, 25.45], [1.38, 0.49, 36.48], [-0.02, 1.94, 35.59], [1.37, 1.95, 33.9], [-0.02, 3.4, 33.03], [1.38, 0.49, 31.31], [-0.02, 1.95, 30.44], [1.38, 1.95, 28.71], [-0.02, 3.4, 27.84], [1.37, 3.4, 26.07], [-0.02, 1.94, 25.46], [-1.42, 12.11, 36.48], [2.77, 13.56, 35.59], [-1.42, 13.56, 33.9], [-0.02, 0.49, 33.03], [-1.42, 12.11, 31.31], [2.77, 13.56, 30.44], [-1.42, 13.56, 28.72], [-0.02, 0.49, 27.85], [1.37, 0.49, 26.08], [2.77, 13.56, 25.47], [-1.42, 9.21, 36.48], [2.77, 10.66, 35.59], [-1.42, 10.66, 33.9], [2.77, 12.11, 33.03], [-1.42, 9.21, 31.31], [2.77, 10.66, 30.44], [-1.42, 10.66, 28.71], [2.77, 12.11, 27.85], [-1.42, 12.11, 26.1], [2.77, 10.67, 25.44]], "largest_force_eV_per_A": 0.065}, "notes_on_the_results": {"known_limit": "Against measurements of liquid metals on crystals with a gap, this method's works of separation did worse than predicting no change. They are those of ideal, clean faces, and can be many times the measured ones, above all on diamond, SiC and nitrides. Our DFT code often warns that a k-mesh, which is shifted off Γ, lacks the crystal's symmetry. For 107 bulk crystals with that warning, the HSE06 gaps were within 0.1 eV of VASP's. Its effect on the slabs is untested. "}, "run_times": ["structure search with the learned potential PET-MAD and D3 (208 atoms): 529 s on 16 vCPUs (AMD EPYC).", "r²SCAN+rVV10 potentials and edges of a bulk crystal in our DFT code (9 atoms): 5 s on 16 vCPUs (AMD EPYC).", "HSE06 band edges of a bulk crystal in our DFT code (9 atoms): 10 s on 16 vCPUs (AMD EPYC).", "r²SCAN+rVV10 relaxation of a slab in our DFT code, 3 runs (100 to 208 atoms): 119 to 510 s each on 16 vCPUs (Intel Xeon).", "r²SCAN+rVV10 single point of a slab in our DFT code, 3 runs (100 to 208 atoms): 82 to 335 s each on 16 vCPUs (Intel Xeon)."]}